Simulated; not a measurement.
{"reaction": "MoH3F3 + BH3 → MoH4F2 + BH2F", "what": "Exchange of ligands in the gas: F on Mo changes places with H on the B of BH3.", "about": "One reaction of two uncharged molecules in the gas. The first is a precursor for atomic layer or chemical vapour deposition, a fragment of one or the product of its earlier exchanges, and the other a co-reactant, etchant, by-product or radical that it may meet. Such reactions run where doses overlap, and are only analogues of those on a surface. The reaction was listed by rule, so the same pair may react faster in another way, and its molecules may never have been made. Each is taken as a monomer, though some, such as BH3 and many of Al's, dimerise. Formulas show which atoms are joined, and no multiple bonds.", "method": {"program": "PySCF 2.15.1, in Gaussian basis sets with density fitting. Elements beyond Kr have scalar-relativistic core potentials, and lighter ones no relativity.", "search": "The learned potential OrbMol-v2 searched each molecule's shapes, conformers and spins. It sought the path from random guesses with the bonds half made, and by drawing the free molecules together, and followed each saddle down on both sides. Isomers of one complex are taken to interconvert freely.", "structures": "The lowest few forms of each molecule and the lowest path's saddles were relaxed in ωB97X-D3(BJ), in def2-TZVP with def2-SVP on C and H. So were that path's intermediates, and the reactants' complex and the deepest one where the potential binds them by over 34 kJ/mol, in one whole spin. That functional also gave the harmonic vibrations (by finite differences), the dipoles, the Mayer bond orders and the Hirshfeld charges, whose free atoms are spherical, spin-restricted Hartree–Fock ones."}, "no_result": "No minimum was found in which MoH3F3 stays as it's written. In ωB97X-D3(BJ) the lowest of its 3 starts relaxed to a form in which a new H–H bond has formed. So no path was sought.", "run_times": ["search over shapes, conformers and spins, with the learned potential OrbMol-v2, 4 runs (4 to 7 atoms): 12 to 23 s each on 4 vCPUs (AMD EPYC).", "ωB97X-D3(BJ) relaxations and vibrations, and single points in four functionals, in PySCF (7 atoms): 337 s on 8 vCPUs (AMD EPYC).", "ωB97X-D3(BJ) relaxations and vibrations, and single points in four functionals, in PySCF, 3 runs (4 to 7 atoms): 14 to 192 s each on 4 vCPUs (AMD EPYC)."]}